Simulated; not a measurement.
{"formula": "Y2Au3Ga5", "space_group": "P-4m2", "property": "plasma frequency and Fermi velocity", "method": {"name": "r²SCAN", "program": "The DFT code and BoltzTraP2 26.3.1", "known_error": "In our tests on 28 metals, its plasma frequencies missed the measured ones by 13% in the median and were mostly too high, most of all in the magnets Fe and FeSn, at 1.7 and 2.6 times the measured."}, "notes": ["BoltzTraP2 interpolated the bands from 276 irreducible k-points. The sums over the Fermi surface are at 300 K, without spin–orbit coupling. The plasma frequency is Drude's, unscreened. All electrons are taken to have one mean free path λ, which isn't calculated. Correlations that make electrons heavier are left out."], "structure": {"cell": {"a": 4.175, "c": 11.063}, "sites": [["Y", "2g", 0, 0.5, 0.2443], ["Au", "1a", 0, 0, 0], ["Au", "2g", 0, 0.5, 0.6393], ["Ga", "1b", 0.5, 0.5, 0], ["Ga", "1c", 0.5, 0.5, 0.5], ["Ga", "1d", 0, 0, 0.5], ["Ga", "2g", 0, 0.5, 0.8612]], "relaxed_in": "r²SCAN", "starting_structure": "a guess, made by putting other elements into another crystal's structure, and relaxing or resizing it with learned potentials"}, "values": {"plasma_frequency_eV": 5.13, "rms_fermi_velocity_1e5_m_per_s": 7.78, "resistivity_times_mean_free_path_1e-16_ohm_m2": 15.6, "lowest_plasma_frequency_eV": 4.2, "highest_plasma_frequency_eV": 5.53, "resistivity_times_mean_free_path_along_best_axis_1e-16_ohm_m2": 13.6, "resistivity_times_mean_free_path_along_worst_axis_1e-16_ohm_m2": 21.8}, "ground_state": {"method": "r²SCAN", "program": "dft", "energy_above_hull_meV_per_atom": 0, "magnetic_order": "none"}, "notes_on_the_results": {"notes": ["The plasma frequency is 5.53 eV in the ab plane and 4.20 along c, with a root mean square of 5.13. On their own k-mesh, these sums have 0.32 states per eV and atom at the Fermi level.", "The resistivity times λ is 13.6 × 10⁻¹⁶ Ω m² in the ab plane and 21.8 along c, with a harmonic mean of 15.6."]}, "run_times": {"this_property": ["r²SCAN single point with band energies (10 atoms, 256 k-points, bands at 50 k-points): 33 s on 4 vCPUs (Intel Xeon).", "r²SCAN single point with band energies, 4 runs (10 atoms, 256 k-points): from 20 s (bands at 115 k-points) to 40 s (bands at 320 k-points) on 16 vCPUs, summing to 1.7 min.", "BoltzTraP2, band interpolation and Boltzmann transport, 3 runs (10 atoms, 6 bands): from 7 s (276 irreducible k-points) to 11 s (115 irreducible k-points) on 4 vCPUs (AMD EPYC), summing to 27 s.", "Together these used 31 vCPU-minutes."]}}